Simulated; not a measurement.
{"formula": "Ra4PbS5", "space_group": "I4", "property": "band gap", "method": {"name": "HSE06, without phonons or spin–orbit coupling, but for the values that name the coupling", "program": "dft", "known_error": "In our tests on 56 compounds of Tl, Pb or Bi, HSE06 without spin–orbit coupling missed the measured gap by 0.5 eV on average, and was usually too wide."}, "notes": ["The change that spin–orbit coupling makes to the gap is from HSE06 made self-consistent with it.", "In our tests on 16 gaps under 4 eV, HSE06 with the coupling was 0.2 eV narrower than measured on average, and it can be 1 eV narrower in an ionic crystal.", "Coordinates of k are in the reciprocal axes of the conventional cell.", "The remaining notes are on the crystal's structure and ground state.", "Nearly all the compounds of Ra from which the hull is built are copies of like elements' compounds, so a missing competing phase is likelier than usual."], "values": {"band_gap_eV": 3.23, "gap_type": "indirect", "valence_top_at": "zone-boundary point k = (0.5, 0, 0.5)", "conduction_bottom_at": "zone-boundary point k = (1, 0, 0)", "least_direct_gap_eV": 3.44, "least_direct_gap_at": "zone-boundary point k = (1, 0, 0)", "band_gap_with_spin_orbit_eV": 3.06, "gap_type_with_spin_orbit": "indirect, but nearly direct", "least_direct_gap_with_spin_orbit_eV": 3.07}, "structure": {"cell": {"a": 10.205, "c": 6.537}, "sites": [["Ra", "8c", 0.0999, 0.298, 0], ["Pb", "2a", 0, 0, 0.4773], ["S", "2a", 0, 0, 0.0637], ["S", "8c", 0.0959, 0.2908, 0.4994]], "relaxed_in": "r²SCAN+rVV10", "starting_structure": "a guess, made by putting other elements into another crystal's structure, with its cell estimated from like compounds, by learned potentials and a fit to DFT's volumes"}, "ground_state": {"method": "r²SCAN+rVV10", "program": "dft", "energy_above_hull_meV_per_atom": 10, "band_gap_eV": 2.73, "band_gap_with_spin_orbit_eV": 2.62, "magnetic_order": "none"}, "run_times": {"this_property": ["HSE06 single point with band energies (10 atoms, 45 k-points, bands at 7 k-points): 36 s on 32 vCPUs (Intel Xeon).", "HSE06 single point with band energies (10 atoms, 3×3×3 k-mesh, bands at 4 k-points): 29 s on 16 vCPUs (Intel Xeon).", "HSE06+SOC single point with band energies (10 atoms, 3×3×3 k-mesh, bands at 4 k-points): 43 min on 16 vCPUs (AMD EPYC).", "Together these used 12 vCPU-hours."]}}